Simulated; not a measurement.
{"material": "P6₃/mmc PtSb(10-10) on I-4 Hg₂GeSe₄(210)", "family": "metals on semiconductors and insulators", "design": {"substrate": "Hg2GeSe4", "film": "PtSb", "fit": 1}, "method": "One abrupt interface between two stoichiometric slabs in vacuum, at 0 K, with the film strained to the substrate. Indices are on the axes of each space group's standard setting. Each crystal was relaxed beforehand in r²SCAN+rVV10 in VASP. The learned potential PET-MAD ranked its faces and endings, and with D3 chose the arrangement, and but for magnetic metals and some other magnets set the film's thinning and inner displacements and each slab's far face, which DFT holds as they are. r²SCAN+rVV10 in our DFT code (PAW, 480 eV, dipole correction) relaxed up to 6 Å on each side of the interface, and the same atoms of each slab alone, for up to three pairs of endings. The values are those of the pair with the highest work of separation less the cost of its two cuts, which is the potential's less what the bare slabs gain in DFT. Band edges are those of the unstrained bulk crystals in HSE06, plus any spin–orbit shift from r²SCAN in VASP, lined up by the atoms' potentials in each slab's middle, and followed to the interface along any field there.", "check_against_measurements": {"summary": "The barriers were compared with published measurements on 249 pairs, whatever face was measured and with a pair's two barriers related by its measured gap, and were 0.45 eV off for electrons and 0.53 for holes (root mean square), with the largest misses on wide gaps. Their differences between two substrates under one metal beat predicting none, though for electrons only narrowly without the gaps of over 5 eV, but those between two metals on one substrate didn't: they were 0.44 eV off against 0.38, though 70% of those measured at 0.2 eV or more had the right sign. The works were compared with those of 62 pairs, mostly from liquid drops on ceramics or glass and then raised by 28% (the median by which the solid metals' calculated surface energies exceed their liquids' measured surface tensions), and were 0.76 J/m² too high on average, most of all on nitrides, SiC and diamond, and their differences were worse than predicting none (1.04 against 0.54 J/m²). The dipole is unchecked. Where two metals' barriers were calculated to differ by 0.65 eV or more, the measured difference was typically a third of that, so a ranking of metals is the calculation's, and may not hold in real contacts. The 25 electron barriers that were calculated at 0.6 eV or less, with 1.5 eV or more for holes, were 0.5 eV too low on average. About a fifth of the library was added after this comparison: most of its magnets, ordered alloys and semimetals, every crystal of over 24 atoms, and those with Pr, Nd or a noble gas. Eleven electron barriers with those metals, seven of them Cr's, were then 0.77 eV off, or 0.43 without Cr on BN, which was 2.2 eV too low. Three more were stopped unfinished.", "properties": {"electron barrier": {"bar": "missed, with an error in a change of substrate of 0.63 eV, against a bar of 0.40 and 1.31 for predicting no change", "least_change_taken_as_resolved": "0.65 eV"}, "hole barrier": {"bar": "missed, with an error in a change of substrate of 0.80 eV, against a bar of 0.40 and 1.71 for predicting no change", "least_change_taken_as_resolved": "0.8 eV"}}, "failed": {"a barrier's change between two metals on one substrate": "an error of 0.44 eV, against a bar of 0.40 and 0.38 for predicting no change", "work of separation": "an error in a change of 1.04 J/m², against a bar of 0.45 and 0.54 for predicting no change"}}, "known_limit": "Against measurements of liquid metals on crystals with a gap, this method's works of separation did worse than predicting no change. They are those of ideal, clean faces, and can be many times the measured ones, above all on diamond, SiC and nitrides. Our DFT code often warns that a k-mesh, which is shifted off Γ, lacks the crystal's symmetry. For 107 bulk crystals with that warning, the HSE06 gaps were within 0.1 eV of VASP's. Its effect on the slabs is untested.", "warnings": ["Nothing tests how far the two crystals would react in time, or whether this interface could be grown. Other faces, endings or oxygen contents can give very different values."], "caution": "Some of these results are doubtful; see the notes after them.", "substrate": {"formula": "Hg2GeSe4", "space_group": "I-4", "lattice_lengths_A": [5.728, 5.728, 11.331], "face": "(210)", "cells_in_the_ending": 1, "outer_planes_before_relaxing": "Se₂, Hg₂Ge at 0.4 Å, Se₂ at 0.8 Å, Se₂ at 1.3 Å", "on_the_relaxed_bare_face": "each element's outermost atom lies at a depth of 0.0 Å for Se, 1.1 Å for Hg and 1.5 Å for Ge", "hse06_gap_eV": 1.12, "r2scan_rvv10_gap_without_spin_orbit_coupling_eV": 0.77, "spin_orbit_coupling_included": true, "bare_ionisation_energy_eV": 6.08, "bare_electron_affinity_eV": 4.96}, "film": {"formula": "PtSb", "space_group": "P6_3/mmc", "lattice_lengths_A": [4.16, 4.16, 5.52], "face": "(10-10)", "cells_in_the_ending": 1, "outer_planes_before_relaxing": "Sb, Pt₂ at 1.2 Å, Sb at 2.4 Å", "on_the_relaxed_bare_face": "each element's outermost atom lies at a depth of 0.0 Å for Sb and 1.1 Å for Pt", "note": "The lattice lengths are the unstrained crystal's, and the bare levels the strained film's.", "bare_work_function_eV": 4.67}, "fit": "6 cells of PtSb(10-10) on 1 of Hg₂GeSe₄(210), with [0001] along [001], in 145.1 Å² and 222 atoms; the film is strained by +2.6% and +2.6% in the plane and −2.7% along its normal", "values": {"electron_barrier_eV": 0.29, "hole_barrier_eV": 0.83, "work_of_separation_J_per_m2": 0.76, "shortest_distance_across_A": 2.52, "interface_dipole_eV": -0.59}, "standard_errors": {"electron_barrier_eV": 0.2, "hole_barrier_eV": 0.2, "interface_dipole_eV": 0.2}, "definitions": {"electron_barrier_eV": "The substrate's conduction edge less the Fermi level.", "hole_barrier_eV": "The Fermi level less the substrate's valence edge.", "work_of_separation_J_per_m2": "The energy to part the interface into two relaxed slabs, with the film still strained.", "shortest_distance_across_A": "The shortest distance between an atom of the substrate and one of the film.", "interface_dipole_eV": "How far joining raises the film's levels against the substrate's, from where a common vacuum level puts them.", "standard_errors": "Rough allowances for tied endings, a field in a slab, charge in r²SCAN's bands or a semimetal's gap on the k-mesh. They aren't statistical, and leave out the method's own error."}, "search": ["the learned potential PET-MAD, with D3's dispersion, relaxed 30 placings of 3 pairs of endings, and has a work of separation of 0.82 J/m² for this one", "Hg₂GeSe₄ ends, before relaxing and in one cell of its face, in Se₂, Hg₂Ge at 0.4 Å, Se₂ at 0.8 Å, Se₂ at 1.3 Å", "PtSb ends, before relaxing and in one cell of its face, in Sb, Pt₂ at 1.2 Å, Sb at 2.4 Å"], "other_endings": ["in the same DFT with Hg₂GeSe₄ ending in Se, Se at 0.5 Å, Hg₂Ge at 0.9 Å, Se₂ at 1.2 Å (the cut goes through a plane of Se₂, and leaves it partly filled, with Se), which ranks 0.09 J/m² behind: electron barrier 0.08 eV, hole barrier 1.04 eV, dipole −0.11 eV and work of separation 0.62 J/m², with a bare ionisation energy of 5.82 eV for Hg₂GeSe₄ and Sb–Se nearest across (its joined cell's furthest atom, of Se, moved 1.37 Å; less sure, for a field in a slab, states deep in a bare slab's gap, a rearranged joined cell and a rearranged bare slab)", "in the same DFT with Hg₂GeSe₄ ending in Se₂, Hg₂Ge at 0.9 Å, Se₂ at 1.3 Å, Se₂ at 1.8 Å, which ranks 0.09 J/m² behind: electron barrier 0.19 eV, hole barrier 0.93 eV, dipole −0.59 eV and work of separation 0.67 J/m², with a bare ionisation energy of 6.18 eV for Hg₂GeSe₄ and Pt–Se nearest across (its joined cell's furthest atom, of Hg, moved 0.97 Å; less sure, for charge in r²SCAN's own bands and a rearranged bare slab)"], "bonding": "shortest distance across 2.52 Å (Sb–Se, the film's atom first); contacts within 1.17 times their covalent radii and 0.7 Å of both atoms' shortest: Sb–Se 2.1 per nm² at 2.52–2.72 Å, Pt–Se 2.1 per nm² at 2.54–2.61 Å, Sb–Ge 0.7 per nm² at 2.65 Å, Pt–Hg 1.4 per nm² at 2.73–2.80 Å, Sb–Hg 1.4 per nm² at 2.86–2.96 Å", "structure": {"cell_A": [[11.331, 0.0, 0.0], [0.0, 12.808, 0.0], [0.0, 0.0, 50.4]], "symbols": "Se Se Hg Hg Ge Se Se Se Se Hg Hg Ge Se Se Se Se Hg Hg Ge Se Se Se Se Hg Hg Ge Se Se Se Se Hg Hg Ge Se Se Se Se Hg Hg Ge Se Se Se Se Hg Hg Ge Se Se Se Se Hg Hg Ge Se Se Se Se Hg Hg Ge Se Se Se Se Hg Hg Ge Se Se Se Se Hg Hg Ge Se Se Se Se Hg Hg Ge Se Se Se Se Hg Hg Ge Se Se Se Se Hg Hg Ge Se Se Se Se Hg Hg Ge Se Se Se Se Hg Hg Ge Se Se Se Se Hg Hg Ge Se Se Se Se Hg Hg Ge Se Se Sb Pt Pt Sb Sb Pt Pt Sb Sb Pt Pt Sb Sb Pt Pt Sb Sb Pt Pt Sb Sb Pt Pt Sb Sb Pt Pt Sb Sb Pt Pt Sb Sb Pt Pt Sb Sb Pt Pt Sb Sb Pt Pt Sb Sb Pt Pt Sb Sb Pt Pt Sb Sb Pt Pt Sb Sb Pt Pt Sb Sb Pt Pt Sb Sb Pt Pt Sb Sb Pt Pt Sb Sb Pt Pt Sb Sb Pt Pt Sb Sb Pt Pt Sb Sb Pt Pt Sb Sb Pt Pt Sb Sb Pt Pt Sb", "substrate_atoms": 126, "positions_from_the_learned_potential_A": [[5.27, 3.9, 6.8], [7.29, 9.7, 6.93], [5.35, 1.57, 7.84], [2.98, 7.31, 8.64], [10.55, 1.59, 8.22], [6.98, 5.22, 7.71], [4.26, 12.0, 7.93], [9.82, 12.33, 7.54], [1.18, 5.69, 8.16], [10.85, 10.57, 9.1], [8.79, 3.5, 8.56], [5.98, 10.36, 8.59], [1.32, 2.04, 9.18], [9.75, 8.11, 9.16], [4.69, 8.65, 9.79], [7.15, 1.64, 9.88], [6.08, 6.1, 10.07], [2.87, 12.79, 10.06], [11.27, 6.46, 10.03], [7.22, 11.14, 10.51], [4.18, 4.17, 10.54], [9.79, 4.79, 10.8], [1.41, 10.68, 10.94], [11.27, 2.73, 11.48], [8.44, 8.99, 11.36], [5.64, 2.52, 11.43], [1.46, 7.22, 11.71], [9.87, 0.39, 11.81], [4.11, 0.88, 12.25], [7.24, 6.84, 12.35], [5.67, 11.53, 12.66], [2.83, 5.12, 12.66], [11.33, 11.53, 12.66], [7.16, 3.41, 13.02], [4.17, 9.33, 13.09], [9.84, 9.89, 13.51], [1.49, 2.99, 13.58], [11.33, 7.68, 13.94], [8.5, 1.28, 13.94], [5.67, 7.68, 13.94], [1.49, 12.38, 14.3], [9.84, 5.48, 14.37], [4.17, 6.04, 14.79], [7.16, 11.96, 14.86], [5.67, 3.84, 15.22], [2.83, 10.25, 15.22], [11.33, 3.84, 15.22], [7.16, 8.54, 15.58], [4.17, 1.64, 15.65], [9.84, 2.2, 16.07], [1.49, 8.11, 16.14], [11.33, 0.0, 16.5], [8.5, 6.4, 16.5], [5.67, 0.0, 16.5], [1.49, 4.69, 16.86], [9.84, 10.61, 16.93], [4.17, 11.17, 17.35], [7.16, 4.27, 17.42], [5.67, 8.97, 17.78], [2.83, 2.56, 17.78], [11.33, 8.97, 17.78], [7.16, 0.85, 18.15], [4.17, 6.76, 18.21], [9.84, 7.32, 18.64], [1.49, 0.43, 18.7], [11.33, 5.12, 19.07], [8.5, 11.53, 19.07], [5.67, 5.12, 19.07], [1.49, 9.82, 19.43], [9.84, 2.92, 19.49], [4.17, 3.48, 19.92], [7.16, 9.39, 19.98], [5.67, 1.28, 20.35], [2.83, 7.68, 20.35], [11.33, 1.28, 20.35], [7.16, 5.97, 20.71], [4.17, 11.89, 20.78], [9.84, 12.45, 21.2], [1.49, 5.55, 21.27], [11.33, 10.25, 21.63], [8.5, 3.84, 21.63], [5.67, 10.25, 21.63], [1.49, 2.13, 21.99], [9.84, 8.05, 22.06], [4.17, 8.6, 22.48], [7.16, 1.71, 22.55], [5.67, 6.4, 22.91], [2.83, 0.0, 22.91], [11.33, 6.4, 22.91], [7.16, 11.1, 23.27], [4.17, 4.2, 23.34], [9.84, 4.76, 23.76], [1.49, 10.68, 23.83], [11.33, 2.56, 24.19], [8.5, 8.97, 24.19], [5.67, 2.56, 24.19], [1.54, 7.22, 24.56], [9.82, 0.38, 24.61], [4.18, 0.92, 25.06], [7.15, 6.88, 25.12], [5.53, 11.37, 25.31], [2.95, 5.14, 25.53], [0.02, 11.55, 25.45], [7.13, 3.44, 25.87], [4.11, 9.35, 26.18], [9.84, 9.92, 26.33], [1.55, 2.92, 26.23], [0.11, 7.83, 26.74], [8.42, 1.28, 26.7], [5.69, 7.73, 26.81], [1.4, 12.32, 27.16], [9.88, 5.64, 27.29], [4.31, 5.99, 27.67], [7.05, 11.97, 27.49], [5.92, 3.85, 28.21], [3.4, 10.63, 28.86], [0.02, 3.8, 27.79], [7.32, 8.33, 28.44], [4.37, 1.82, 29.49], [9.81, 2.31, 28.89], [1.87, 8.49, 28.77], [10.74, 12.54, 28.85], [9.49, 6.15, 29.81], [5.25, 12.42, 28.99], [1.81, 4.63, 29.1], [9.64, 10.43, 30.03], [9.46, 10.52, 43.6], [8.06, 12.65, 42.46], [10.86, 12.65, 42.45], [0.96, 1.98, 41.51], [9.46, 12.65, 40.16], [8.03, 1.98, 39.08], [10.88, 1.98, 39.08], [0.96, 12.66, 37.96], [9.46, 10.52, 36.72], [8.04, 12.68, 35.56], [10.86, 12.66, 35.63], [0.94, 1.97, 34.57], [9.53, 12.66, 33.21], [8.07, 10.45, 32.06], [11.03, 10.56, 32.15], [1.18, 12.69, 31.16], [3.8, 10.52, 43.6], [2.39, 12.65, 42.46], [5.19, 12.65, 42.45], [6.63, 1.98, 41.51], [3.79, 12.65, 40.16], [2.37, 1.98, 39.08], [5.21, 1.98, 39.08], [6.63, 12.66, 37.96], [3.79, 10.52, 36.72], [2.39, 12.64, 35.6], [5.22, 12.64, 35.59], [6.55, 1.98, 34.41], [3.88, 12.63, 33.21], [2.52, 10.52, 32.15], [5.26, 10.51, 32.16], [6.72, 12.62, 31.16], [9.46, 1.98, 43.6], [8.06, 4.11, 42.46], [10.86, 4.11, 42.45], [0.96, 6.25, 41.51], [9.46, 4.12, 40.16], [8.03, 6.25, 39.08], [10.88, 6.25, 39.08], [0.96, 4.12, 37.96], [9.46, 1.98, 36.72], [8.02, 4.1, 35.59], [10.85, 4.1, 35.62], [0.9, 6.26, 34.56], [9.39, 4.11, 33.22], [8.09, 2.01, 32.12], [10.91, 1.93, 32.23], [0.99, 4.13, 31.42], [3.8, 1.98, 43.6], [2.39, 4.11, 42.46], [5.19, 4.11, 42.45], [6.63, 6.25, 41.51], [3.79, 4.12, 40.16], [2.37, 6.25, 39.08], [5.21, 6.25, 39.08], [6.63, 4.12, 37.96], [3.79, 1.98, 36.72], [2.37, 4.13, 35.61], [5.21, 4.12, 35.6], [6.67, 6.25, 34.46], [3.88, 4.1, 33.23], [2.41, 1.97, 32.35], [5.23, 1.96, 32.0], [6.69, 4.14, 30.97], [9.46, 6.25, 43.6], [8.06, 8.38, 42.46], [10.86, 8.38, 42.45], [0.96, 10.52, 41.51], [9.46, 8.39, 40.16], [8.03, 10.52, 39.08], [10.88, 10.52, 39.08], [0.96, 8.39, 37.96], [9.46, 6.25, 36.72], [8.06, 8.37, 35.63], [10.87, 8.41, 35.65], [0.94, 10.53, 34.5], [9.44, 8.38, 33.25], [8.04, 6.28, 32.1], [10.89, 6.3, 32.19], [1.08, 8.36, 31.22], [3.8, 6.25, 43.6], [2.39, 8.38, 42.46], [5.19, 8.38, 42.45], [6.63, 10.52, 41.51], [3.79, 8.39, 40.16], [2.37, 10.52, 39.08], [5.21, 10.52, 39.08], [6.63, 8.39, 37.96], [3.79, 6.25, 36.72], [2.39, 8.39, 35.57], [5.23, 8.39, 35.58], [6.74, 10.5, 34.45], [3.87, 8.37, 33.21], [2.44, 6.23, 32.34], [5.21, 6.17, 32.12], [6.53, 8.32, 30.99]], "relaxed_positions_A": [[5.27, 3.9, 6.8], [7.29, 9.7, 6.93], [5.35, 1.57, 7.84], [2.98, 7.31, 8.64], [10.55, 1.59, 8.22], [6.98, 5.22, 7.71], [4.26, 12.0, 7.93], [9.82, 12.33, 7.54], [1.18, 5.69, 8.16], [10.85, 10.57, 9.1], [8.79, 3.5, 8.56], [5.98, 10.36, 8.59], [1.32, 2.04, 9.18], [9.75, 8.11, 9.16], [4.69, 8.65, 9.79], [7.15, 1.64, 9.88], [6.08, 6.1, 10.07], [2.87, 12.79, 10.06], [11.27, 6.46, 10.03], [7.22, 11.14, 10.51], [4.18, 4.17, 10.54], [9.79, 4.79, 10.8], [1.41, 10.68, 10.94], [11.27, 2.73, 11.48], [8.44, 8.99, 11.36], [5.64, 2.52, 11.43], [1.46, 7.22, 11.71], [9.87, 0.39, 11.81], [4.11, 0.88, 12.25], [7.24, 6.84, 12.35], [5.67, 11.53, 12.66], [2.83, 5.12, 12.66], [11.33, 11.53, 12.66], [7.16, 3.41, 13.02], [4.17, 9.33, 13.09], [9.84, 9.89, 13.51], [1.49, 2.99, 13.58], [11.33, 7.68, 13.94], [8.5, 1.28, 13.94], [5.67, 7.68, 13.94], [1.49, 12.38, 14.3], [9.84, 5.48, 14.37], [4.17, 6.04, 14.79], [7.16, 11.96, 14.86], [5.67, 3.84, 15.22], [2.83, 10.25, 15.22], [11.33, 3.84, 15.22], [7.16, 8.54, 15.58], [4.17, 1.64, 15.65], [9.84, 2.2, 16.07], [1.49, 8.11, 16.14], [11.33, 0.0, 16.5], [8.5, 6.4, 16.5], [5.67, 0.0, 16.5], [1.49, 4.69, 16.86], [9.84, 10.61, 16.93], [4.17, 11.17, 17.35], [7.16, 4.27, 17.42], [5.67, 8.97, 17.78], [2.83, 2.56, 17.78], [11.33, 8.97, 17.78], [7.16, 0.85, 18.15], [4.17, 6.76, 18.21], [9.84, 7.32, 18.64], [1.49, 0.43, 18.7], [11.33, 5.12, 19.07], [8.5, 11.53, 19.07], [5.67, 5.12, 19.07], [1.49, 9.82, 19.43], [9.84, 2.92, 19.49], [4.17, 3.48, 19.92], [7.16, 9.39, 19.98], [5.67, 1.28, 20.35], [2.83, 7.68, 20.35], [11.33, 1.28, 20.35], [7.16, 5.97, 20.71], [4.17, 11.89, 20.78], [9.84, 12.45, 21.2], [1.49, 5.55, 21.27], [11.33, 10.25, 21.63], [8.5, 3.84, 21.63], [5.67, 10.25, 21.63], [1.49, 2.13, 21.99], [9.84, 8.05, 22.06], [4.17, 8.6, 22.48], [7.16, 1.71, 22.55], [5.67, 6.4, 22.91], [2.83, 0.0, 22.91], [11.33, 6.4, 22.91], [7.16, 11.1, 23.27], [4.17, 4.2, 23.34], [9.84, 4.76, 23.76], [1.49, 10.68, 23.83], [11.33, 2.56, 24.19], [8.5, 8.97, 24.19], [5.67, 2.56, 24.19], [1.53, 7.23, 24.54], [9.81, 0.38, 24.62], [4.19, 0.91, 25.06], [7.17, 6.85, 25.08], [5.57, 11.39, 25.34], [2.94, 5.15, 25.52], [0.01, 11.55, 25.45], [7.12, 3.44, 25.87], [4.15, 9.32, 26.09], [9.83, 9.91, 26.33], [1.57, 2.92, 26.22], [0.14, 7.85, 26.76], [8.41, 1.29, 26.71], [5.73, 7.7, 26.78], [1.35, 12.36, 27.19], [9.91, 5.66, 27.25], [4.34, 5.98, 27.63], [7.02, 11.99, 27.53], [5.91, 3.8, 28.25], [3.32, 10.64, 28.59], [0.06, 3.83, 27.78], [7.39, 8.3, 28.38], [4.3, 1.8, 29.54], [9.82, 2.37, 28.87], [1.9, 8.41, 28.75], [10.62, 12.59, 28.9], [9.48, 6.19, 29.77], [5.17, 12.38, 29.02], [1.84, 4.67, 29.11], [9.66, 10.4, 30.03], [9.47, 10.51, 43.6], [8.06, 12.64, 42.46], [10.87, 12.65, 42.45], [0.97, 1.97, 41.51], [9.47, 12.65, 40.17], [8.04, 1.98, 39.08], [10.89, 1.98, 39.08], [0.97, 12.65, 37.96], [9.47, 10.51, 36.72], [8.02, 12.69, 35.54], [10.85, 12.65, 35.65], [0.94, 1.95, 34.6], [9.51, 12.64, 33.22], [8.05, 10.41, 32.02], [11.01, 10.56, 32.17], [1.18, 12.67, 31.18], [3.8, 10.51, 43.6], [2.4, 12.64, 42.46], [5.2, 12.65, 42.45], [6.64, 1.97, 41.51], [3.8, 12.65, 40.17], [2.38, 1.98, 39.08], [5.22, 1.98, 39.08], [6.63, 12.65, 37.96], [3.8, 10.51, 36.72], [2.41, 12.64, 35.61], [5.23, 12.64, 35.6], [6.56, 2.0, 34.41], [3.88, 12.66, 33.22], [2.51, 10.53, 32.24], [5.26, 10.58, 32.19], [6.78, 12.62, 31.11], [9.47, 1.97, 43.6], [8.06, 4.1, 42.46], [10.87, 4.11, 42.45], [0.97, 6.24, 41.51], [9.47, 4.11, 40.17], [8.04, 6.24, 39.08], [10.89, 6.25, 39.08], [0.97, 4.11, 37.96], [9.47, 1.98, 36.72], [8.03, 4.11, 35.58], [10.86, 4.08, 35.61], [0.91, 6.26, 34.56], [9.4, 4.11, 33.22], [8.08, 2.02, 32.15], [10.91, 1.88, 32.27], [0.96, 4.13, 31.4], [3.8, 1.97, 43.6], [2.4, 4.1, 42.46], [5.2, 4.11, 42.45], [6.64, 6.24, 41.51], [3.8, 4.11, 40.17], [2.38, 6.24, 39.08], [5.22, 6.25, 39.08], [6.63, 4.11, 37.96], [3.8, 1.98, 36.72], [2.38, 4.12, 35.61], [5.21, 4.13, 35.59], [6.68, 6.26, 34.45], [3.88, 4.1, 33.21], [2.4, 1.99, 32.38], [5.23, 1.96, 31.98], [6.7, 4.13, 30.98], [9.47, 6.24, 43.6], [8.06, 8.37, 42.46], [10.87, 8.38, 42.45], [0.97, 10.51, 41.51], [9.47, 8.38, 40.17], [8.04, 10.51, 39.08], [10.89, 10.51, 39.08], [0.97, 8.38, 37.96], [9.47, 6.25, 36.72], [8.06, 8.37, 35.63], [10.88, 8.4, 35.66], [0.97, 10.53, 34.52], [9.44, 8.39, 33.26], [8.04, 6.32, 32.08], [10.88, 6.31, 32.18], [1.1, 8.38, 31.21], [3.8, 6.24, 43.6], [2.4, 8.37, 42.46], [5.2, 8.38, 42.45], [6.64, 10.51, 41.51], [3.8, 8.38, 40.17], [2.38, 10.51, 39.08], [5.22, 10.51, 39.08], [6.63, 8.38, 37.96], [3.8, 6.25, 36.72], [2.4, 8.37, 35.56], [5.23, 8.38, 35.58], [6.72, 10.49, 34.45], [3.88, 8.36, 33.2], [2.42, 6.21, 32.36], [5.25, 6.14, 32.12], [6.49, 8.34, 30.94]], "largest_force_eV_per_A": 0.023}, "notes_on_the_results": {"warnings": ["The Fermi level has reached r²SCAN's own conduction band, whose carriers hold it back, so the barriers are less sure. The edges are read just behind the relaxed atoms.", "The crystals have begun to react or mix, and the values include that. These atoms have lost at least half of their shortest bonds to their own crystal, and are bonded to the other: 1 Se of Hg₂GeSe₄ (from Hg to Sb).", "Alone, the slab of Hg₂GeSe₄ has rearranged, moving an atom of Se by 1.2 Å. Its bare levels are that slab's, and the work is measured against it."]}, "run_times": ["structure search with the learned potential PET-MAD and D3 (222 atoms): 1,183 s on 16 vCPUs (AMD EPYC).", "r²SCAN+rVV10 potentials and edges of a bulk crystal in our DFT code (7 atoms): 12 s on 16 vCPUs (AMD EPYC).", "HSE06 band edges of a bulk crystal in our DFT code (7 atoms): 19 s on 16 vCPUs (AMD EPYC).", "r²SCAN+rVV10 relaxation of a slab in our DFT code, 7 runs (96 to 222 atoms): 114 to 1,823 s each on 16 vCPUs (AMD EPYC, Intel Xeon).", "r²SCAN+rVV10 single point of a slab in our DFT code, 6 runs (126 to 222 atoms): 170 to 692 s each on 60 vCPUs (AMD EPYC, Intel Xeon).", "r²SCAN+rVV10 single point of a slab in our DFT code (96 atoms): 140 s on 16 vCPUs (AMD EPYC)."]}